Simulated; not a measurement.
{"formula": "Y3O2F5", "space_group": "Pnma", "property": "Bader charges", "method": {"name": "r²SCAN, with Bader's analysis of the density", "program": "our DFT code", "known_error": "In our tests on over 100 crystals, our DFT code's and VASP's mean charges of an element differed by 0.01 e in the median, and by about 0.3 e at most, in perchlorates, where our DFT code's match a calculation with all the electrons."}, "notes": ["A Bader charge is not an oxidation state: in a salt it's usually smaller, and in an alloy it also counts how the atoms share the space.", "Our own script averages the atoms' charges, and gives any maximum of the density on a bond between two like atoms of a non-metal or metalloid to those atoms.", "The remaining notes are on the crystal's structure and ground state.", "The gap of a halide in r²SCAN is typically 25 to 35% too narrow, by our tests."], "values": {"mean_charges_e": {"Y": 2.33, "O": -1.42, "F": -0.83}, "mean_basin_volumes_Å3": {"Y": 12.0, "O": 13.5, "F": 13.3}}, "structure": {"cell": {"a": 5.633, "b": 17.103, "c": 5.382}, "sites": [["Y", "4c", 0.2382, 0.25, 0.041], ["Y", "8d", 0.1759, 0.0973, 0.4626], ["O", "8d", 0.0365, 0.6682, 0.7962], ["F", "4c", 0.1156, 0.25, 0.6363], ["F", "8d", 0.112, 0.5132, 0.7168], ["F", "8d", 0.1638, 0.6264, 0.3278]], "relaxed_in": "r²SCAN", "starting_structure": "a guess, made by putting other elements into another crystal's structure, and relaxing or resizing it with learned potentials"}, "ground_state": {"method": "r²SCAN", "program": "our DFT code", "energy_above_hull_meV_per_atom": 0, "magnetic_order": "none"}, "run_times": {"this_property": ["Our DFT code, r²SCAN single point with Bader charges (40 atoms, 100 k-points): 20 s on 16 vCPUs (AMD EPYC)."]}}